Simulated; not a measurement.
{"series": "Light impurities in hexagonal VN, at N vacancies", "what_changes": "the guest", "about": "These values are gathered from the members' own records, and the series may have further members that aren't given here. A pair of members is compared in the methods that have both. The methods disagree on it if two put it in opposite orders, each by more than any stated margin, and it's otherwise too close to tell if one is within that margin. Signs are counted likewise. A percentage is null where the mean size is within the margin. Agreement between methods doesn't show that they're right.", "quantities": [{"quantity": "the static solution energy from the guest's element, with the removed atom going to its own pure element, in eV", "methods_and_checks": ["Calculated in VASP, in an ideal crystal, at r²SCAN's structures, which began from learned potentials' searches. The other methods are single points. We found no sound measurement for this sort of guest and host, so these values are unchecked."], "members": [{"member": "H", "note": "The guest's element is taken as H₂ gas.", "r²SCAN": 3.79, "r²SCAN+rVV10": 3.97, "PBEsol": 3.75, "RPBE": 3.13}, {"member": "C", "note": "The guest's element is taken as diamond, which is not its standard state.", "r²SCAN": 2.17, "r²SCAN+rVV10": 2.33, "PBEsol": 2.28, "RPBE": 1.53}, {"member": "F", "note": "The guest's element is taken as F₂ gas.", "r²SCAN": 0.15, "r²SCAN+rVV10": 0.24, "PBEsol": 0.73, "RPBE": 0.33}, {"member": "Cl", "note": "The guest's element is taken as Cl₂ gas. In the lowest interstitial at least one of the host's atoms has left its own site, which may take a high barrier. The values assume that such an atom stays near, though it may go off altogether and leave the guest with a vacancy. By the quicker settings, the guest in the undisturbed crystal lies about 4.6 eV higher, and would have a higher solution energy, a stronger binding to vacancies and perhaps a lower barrier, by up to that much. Its own record lists a doubt.", "r²SCAN": 4.2, "r²SCAN+rVV10": 4.19, "PBEsol": 4.03, "RPBE": 3.98}], "agreement": {"margin": 0.03, "all methods": {"on_each_member's_sign": {"agree": 4, "disagree": 0}, "on_each_pair's_order": {"agree": 6, "disagree": 0}}, "r²SCAN+rVV10 against r²SCAN": {"on_each_member's_sign": {"agree": 4, "disagree": 0}, "on_each_pair's_order": {"agree": 6, "disagree": 0}, "mean_difference": 0.105, "mean_absolute_difference_as_percent_of_the_mean_size": 4.3, "mean_absolute_difference_in_changes_between_members_as_percent_of_their_mean_size": 4.6}, "PBEsol against r²SCAN": {"on_each_member's_sign": {"agree": 4, "disagree": 0}, "on_each_pair's_order": {"agree": 6, "disagree": 0}, "mean_difference": 0.12, "mean_absolute_difference_as_percent_of_the_mean_size": 8.7, "mean_absolute_difference_in_changes_between_members_as_percent_of_their_mean_size": 17.4}, "RPBE against r²SCAN": {"on_each_member's_sign": {"agree": 4, "disagree": 0}, "on_each_pair's_order": {"agree": 6, "disagree": 0}, "mean_difference": -0.335, "mean_absolute_difference_as_percent_of_the_mean_size": 16.5, "mean_absolute_difference_in_changes_between_members_as_percent_of_their_mean_size": 21.4}}}, {"quantity": "the static binding energy of an interstitial guest to the vacancy, positive where they attract, in eV", "methods_and_checks": ["Calculated in VASP, in an ideal crystal, at r²SCAN's structures, which began from learned potentials' searches. The other methods are single points. We found no sound measurement for this sort of guest and host, so these values are unchecked."], "members": [{"member": "H", "r²SCAN": 0.96, "r²SCAN+rVV10": 0.98, "PBEsol": 0.94, "RPBE": 0.89}, {"member": "C", "r²SCAN": 7.62, "r²SCAN+rVV10": 7.77, "PBEsol": 7.45, "RPBE": 6.88}, {"member": "F", "r²SCAN": 5.61, "r²SCAN+rVV10": 5.7, "PBEsol": 5.54, "RPBE": 5.12}, {"member": "Cl", "note": "In the lowest interstitial at least one of the host's atoms has left its own site, which may take a high barrier. The values assume that such an atom stays near, though it may go off altogether and leave the guest with a vacancy. By the quicker settings, the guest in the undisturbed crystal lies about 4.6 eV higher, and would have a higher solution energy, a stronger binding to vacancies and perhaps a lower barrier, by up to that much. Its own record lists a doubt.", "r²SCAN": 8.23, "r²SCAN+rVV10": 8.44, "PBEsol": 8.13, "RPBE": 7.37}], "agreement": {"margin": 0.03, "all methods": {"on_each_member's_sign": {"agree": 4, "disagree": 0}, "on_each_pair's_order": {"agree": 6, "disagree": 0}}, "r²SCAN+rVV10 against r²SCAN": {"on_each_member's_sign": {"agree": 4, "disagree": 0}, "on_each_pair's_order": {"agree": 6, "disagree": 0}, "mean_difference": 0.117, "mean_absolute_difference_as_percent_of_the_mean_size": 2.1, "mean_absolute_difference_in_changes_between_members_as_percent_of_their_mean_size": 2.6}, "PBEsol against r²SCAN": {"on_each_member's_sign": {"agree": 4, "disagree": 0}, "on_each_pair's_order": {"agree": 6, "disagree": 0}, "mean_difference": -0.09, "mean_absolute_difference_as_percent_of_the_mean_size": 1.6, "mean_absolute_difference_in_changes_between_members_as_percent_of_their_mean_size": 2.0}, "RPBE against r²SCAN": {"on_each_member's_sign": {"agree": 4, "disagree": 0}, "on_each_pair's_order": {"agree": 6, "disagree": 0}, "mean_difference": -0.54, "mean_absolute_difference_as_percent_of_the_mean_size": 9.6, "mean_absolute_difference_in_changes_between_members_as_percent_of_their_mean_size": 11.0}}}]}